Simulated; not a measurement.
{"title": "Diffusion of Ag through V₂AlC, as an interstitial", "series": ["Ag in conducting carbides, between the sites", "Guests in V₂AlC, between the sites"], "method": "Plane-wave PAW DFT in our DFT code, in a neutral periodic cell of the ideal crystal, of fixed size, at 0 K, with no zero-point energy or spin–orbit coupling. The learned potential PET-OMat-S 1.0 proposed starting structures, and gives none of the values. r²SCAN relaxed them with quicker settings: a 2×2×2 k-mesh, a smearing of 0.2 eV, coarser grids, larger cores for a host's late metals, and plane waves that fade out around 390 eV. r²SCAN's energies are single points at those structures, on a 6×6×5 mesh (interpolated from a coarser one) with that cutoff at 450 eV and a search for lower electronic and magnetic states, and are extrapolated from a smearing of 0.1 eV to none. PBEsol, RPBE and optB86b-vdW gave single points on the coarse mesh, with spin only where r²SCAN has moments and with those structures stretched to each one's own lattice, and take r²SCAN's correction for the mesh. HSE06 did likewise at r²SCAN's lattice, for r²SCAN's lowest form and highest saddle alone, though a hybrid on so coarse a mesh is unreliable in a conductor.", "search": "The potential found 17 forms and tried 56 paths between them. r²SCAN then made 14 relaxations, screened the saddles that could matter by single points, and made 12 climbing-image elastic bands, from bent starts. No saddle's vibrations were calculated. The search lets the guest push out a host atom that stays near, but adds no other defect to the ideal crystal. This is diffusion through the perfect lattice, while in a real film grain boundaries are often much faster.", "definitions": "The migration barrier is the highest saddle of the lowest path found on which the guest can travel without end, over the defect's lowest form. The highest saddle over the guest's own element is the solution energy plus the barrier. The guest comes from face-centred cubic Ag. The host's formation energy takes its carbon from diamond. A relaxation volume is by how much the defect would swell the crystal at a fixed shape (which the bulk modulus also assumes), and directions are on the conventional cell's three axes.", "known_errors": "Interstitials' barriers in compounds haven't been checked against measurements. In tests, a final mesh 1.6 times as dense moved 9 barriers by 0.01 eV on average (0.4% of their size, and 0.03 eV at most), and 21 vacancies' formation energies by 0.03 eV on average (1.4% of their size, and 0.13 eV at most). Cells of twice the size moved 14 barriers by 0.09 eV on average (3.0% of their size, and 0.39 eV at most), and 12 vacancies' formation energies by 0.07 eV on average (2.3% of their size, and 0.29 eV at most). VASP in our DFT code's place moved 7 barriers by 0.01 eV on average (0.3% of their size, and 0.02 eV at most), and 4 vacancies' formation energies by 0.01 eV on average (0.3% of their size, and 0.02 eV at most). The search can miss a lower path or form. Of 53 routes that a test searched again, twice as hard and with other potentials, 4 ended with a saddle or a resting form over 0.1 eV lower, and 2 with one that much higher, by up to 23% of the barrier. ", "host": {"name": "V₂AlC", "structure": "layered MAX phase", "space_group": "P6_3/mmc (194)", "r²SCAN lattice constants, Å": [2.886, 2.886, 13.119], "r²SCAN bulk modulus, GPa": 185, "supercell": "128 sites, at least 11.54 Å from their images", "formation energy, eV per atom": {"r²SCAN": -0.62, "PBEsol": -0.58, "RPBE": -0.56, "optB86b-vdW": -0.57}}, "values": {"migration barrier, eV": {"r²SCAN": 0.31, "PBEsol": 0.31, "RPBE": 0.24, "optB86b-vdW": 0.26, "HSE06": 0.33}, "solution energy, eV": {"r²SCAN": 3.97, "PBEsol": 3.73, "RPBE": 3.76, "optB86b-vdW": 3.69}, "highest saddle over the guest's own element, eV": {"r²SCAN": 4.28, "PBEsol": 4.03, "RPBE": 4.0, "optB86b-vdW": 3.96}, "directions": "That barrier is for travel within the (0 0 1) plane or any equivalent.", "migration barrier in all three dimensions (an upper bound), eV": {"r²SCAN": 7.94, "PBEsol": 7.76, "RPBE": 7.42, "optB86b-vdW": 7.68}, "agreement": "r²SCAN, PBEsol, RPBE and optB86b-vdW put the migration barrier from 0.24 to 0.31 eV, a spread of 23% of r²SCAN's value."}, "rates": {"about": "Each is log₁₀ of a rate in s⁻¹, as ν exp(−E/kT) with that functional's energy. ν is 2.3 THz, the frequency in a sine-shaped well of the limiting hop's r²SCAN height, length and mass. That leaves out the entropy and the number of equivalent hops, which can add two or more decades, and an error of 0.1 eV is 0.75 decades at 400 °C. Where the barrier is under a few kT, this law doesn't hold.", "one interstitial's passages over the highest saddle": {"100 °C": {"r²SCAN": 8.2, "PBEsol": 8.2, "RPBE": 9.1, "optB86b-vdW": 8.8}, "400 °C": {"r²SCAN": 10.1, "PBEsol": 10.1, "RPBE": 10.5, "optB86b-vdW": 10.4}, "800 °C": {"r²SCAN": 10.9, "PBEsol": 10.9, "RPBE": 11.2, "optB86b-vdW": 11.1}}}, "the lowest form, in r²SCAN": {"form": "The guest lies off the sites, 1.66 Å from the nearest.", "guest's nearest atoms' distances, Å": {"Al": [2.23, 2.23, 2.23], "V": [2.74, 2.74, 2.74, 2.74, 2.74, 2.74]}, "guest's moment, μB": 0.0, "relaxation volume, Å³": 19.5, "atoms around the guest (x y z from it, Å)": "Al 0.01 -2.23 0.00; Al -1.92 1.12 0.00; Al 1.93 1.11 0.00; V -1.45 -0.84 -2.16; V -1.45 -0.84 2.16; V 1.45 -0.84 2.16; V 0.00 1.68 2.16; V 1.45 -0.84 -2.16; V 0.00 1.68 -2.16; C 0.00 0.00 3.28; C 0.00 0.00 -3.28; Al -2.90 -1.67 0.00; Al 2.91 -1.67 0.00; Al 0.00 3.36 0.00"}, "the highest saddle, in r²SCAN": {"on a hop in which": "the guest moves 1.46 Å and an atom of Al moves 1.37 Å", "guest's nearest atoms' distances, Å": {"Al": [2.24, 2.32, 2.55, 2.66], "V": [2.53, 2.53, 2.83, 2.83]}, "guest's moment, μB": 0.0, "relaxation volume, Å³": 19.5, "atoms around the guest (x y z from it, Å)": "Al 1.52 1.64 0.00; Al -1.30 -1.91 0.00; V -1.16 0.05 2.25; V -1.16 0.05 -2.25; Al 1.92 -1.68 0.00; Al -2.50 0.90 0.00; V 1.83 0.07 2.16; V 1.83 0.07 -2.16; V 0.34 -2.42 2.14; V 0.34 -2.42 -2.15; C 0.35 -0.76 3.28; C 0.35 -0.76 -3.28; V 0.35 2.60 2.16; V 0.35 2.60 -2.16"}, "path": {"about": "Energies here are r²SCAN's with the quicker settings, over form A, which is the lowest with the final ones. These hops can be repeated without end, and each round advances the guest by 2.89 Å along [0 1 0] on average.", "forms": {"A": {"energy, eV": 0.0, "form": "The guest lies off the sites, 1.66 Å from the nearest."}, "B": {"energy, eV": 0.28, "form": "The guest is on a site of Al, 0.66 Å from its centre. An atom of Al lies off the sites, 2.22 Å from the guest."}}, "hops": [{"from": "A", "to": "B", "in which": "the guest moves 1.46 Å and an atom of Al moves 1.37 Å", "top, eV": 0.32}, {"from": "B", "to": "A", "in which": "the guest moves 1.46 Å and an atom of Al moves 1.37 Å", "top, eV": 0.32}]}, "run_times": ["r²SCAN relaxation of the perfect supercell, in our DFT code (128 atoms): 65 s on 16 vCPUs (AMD EPYC).", "r²SCAN single points at the full cutoff, on the fine mesh with a search for lower electronic states, and on the coarse mesh, in our DFT code, 4 runs (128 to 129 atoms): 1,076 to 2,081 s each on 16 vCPUs (AMD EPYC, Intel Xeon).", "single points in PBEsol, RPBE, optB86b-vdW, in our DFT code, 2 runs (128 to 129 atoms): 137 to 946 s each on 8 vCPUs (AMD EPYC, AMD EPYC 9755).", "relaxations of a reference crystal or molecule in each functional, in our DFT code, 10 runs (1 to 8 atoms): 5 to 43 s each on 8 vCPUs (AMD EPYC, Intel Xeon).", "a search for forms and paths with the learned potential PET-OMat-S 1.0, which only proposes structures (129 atoms): 2,175 s on 8 vCPUs (AMD EPYC).", "a stretch of the search for the lowest path, which is many r²SCAN relaxations and elastic bands, in our DFT code, 3 runs (129 atoms): 1,905 to 2,995 s each on 16 vCPUs (AMD EPYC).", "r²SCAN single points at the full cutoff, on the fine mesh with a search for lower electronic states, and on the coarse mesh, in our DFT code (129 atoms): 1,685 s on 32 vCPUs (Intel Xeon).", "single points in HSE06, in our DFT code (129 atoms): 53 s on one H100."]}